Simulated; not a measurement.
{"film": "amorphous In–Si oxide (In:Si = 14:1)", "defect": "one H in an oxygen vacancy", "series": "Single H atoms in oxygen vacancies in amorphous In–Si oxide (In:Si = 14:1), from site to site", "method": "Plane-wave PAW DFT in our DFT code, at the one k-point (¼, ¼, ¼) and at the film's own fixed lattice. r²SCAN found the structures, with the middle of a smooth cutoff at 330 eV in the searches and then at 540 eV. HSE06, DD-PBE0 and HISS are single points at those structures, at 510 eV. DD-PBE0 has 1/ε∞ = 0.252 of exact exchange, by the film's calculated ε∞, and HISS is a double range-separated hybrid. An even number of electrons was relaxed without spin, and then tested for a lower magnetic state in r²SCAN, but in the hybrids only at saddles with a narrow gap. \"HSE06, relaxed\" is no single point, but has each structure converged again in HSE06. At each charge DFT relaxed starting structures about the site, and for a full shell that stayed there a learned potential proposed more. The lowest form at the site was taken, which needn't be the lowest in the cell. Where hops were searched, it then settled, step by step, into any lower minimum that it reaches with its electrons kept, either over less than 0.2 eV or, if that minimum is no hop away, by a way no higher than its lowest hop. Values are for the settled form unless they say otherwise. Only forms with the H on metal were searched, and a hydroxyl beside trapped electrons may lie lower, as one did by 1.1 eV in r²SCAN in a cell of amorphous SnO₂. Further electrons count as the defect's if a metal within 4.2 Å of the H has a good share of them, so their trap may be a new bond beside it. Some starts at −1 moved metals, an O or the H by 1 to 3 Å to make room for one, and how fast such a form arises is unknown. The learned potential followed up only the first round of those starts, and only where that gave a new or lower form. A hop moves an O or H by over 1.5 Å to another site, or changes what an H is bonded to. It keeps any trapped electrons at every minimum and saddle on its way, and in r²SCAN has a barrier back of at least 0.15 eV. Its barrier is r²SCAN's highest saddle over the start, with no zero-point energy or correction for images. Where it has several, those within 0.1 eV of that one were tested too, and some lower ones, as where its prefactor is large. Its rate adds the waiting time over any of them that lengthens the wait by a quarter or more in some method. An untested one may still be the slowest. A rate is along that one way, and counts no time in any minimum but the start. A hop's end may fall further. A single hop may be undone, so these aren't the activation energies of diffusion. Climbing-image nudged elastic bands (NEBs) ran towards the likeliest neighbouring minima. A saddle was sought at each hump, and any that converged was relaxed down both sides, until saddles, or NEBs with no hump, joined the two ends, or a few rounds had run. The lowest hops found are given, with each sort of end in turn. Rates are from harmonic transition-state theory with quantum modes and no thermal expansion, times Skodje and Truhlar's tunnelling factor for a parabolic barrier. A prefactor is one saddle's rate divided by exp(−barrier/kT), so it includes the zero-point energy, which the barrier leaves out. Every method's rate has r²SCAN's prefactor, in which any other mode within 15 cm⁻¹ of zero counts as 15. The modes are the whole cell's, at the lower cutoff. Structures and charges are r²SCAN's. A metal counts as bonded to O and to H within 2.65 and 2.45 Å for In and 2.15 and 1.95 Å for Si. A bond to O is broken or made if it passes that by 0.15 Å on both sides. Coordinates are in Å from the O, the vacant site, the H or the middle of two H.", "film's_making": "The film is modelled by 6 cubic and periodic cells of 152 atoms, with no surface and no hydrogen of their own. They're fully oxidised (In at +3, Si at +4), so no cation dopes them, and they have no carriers. A learned potential cooled each from a melt, at 30 K/ps from 1,900 to 700 K, at no pressure. Its cations began mixed at random, and cells so small can't show whether they would separate. 1 more of this film's cells was dropped for beginning to crystallise. r²SCAN relaxed the cells to zero pressure, though a cube keeps a shear stress, mostly of 1 to 2 GPa, and aged them: it put a vacancy (neutral, and +2) or a proton at each O, or a hydride beside each metal atom, relaxed, undid that and relaxed again, and kept forms that were over 0.04 eV lower with no O–O or metal–metal bond. A wider search can still find lower ones. A sputtered or ALD film isn't made so, and its structure may differ.", "known_errors": "A random sample of defects was repeated, across some tens of amorphous oxides of In or Sn with various other cations. At the same structures, 55 r²SCAN barriers differed in VASP by 0.04 eV (root mean square; 5% of their mean). Against the RPA at the same structures, 227 barriers differed by 14% of their mean in r²SCAN, 8% in HSE06, 7% in DD-PBE0 and 18% in HISS (root mean squares). On average r²SCAN's were 7% lower, and HISS's 7% higher. The following tests are of the same methods in amorphous In–Ga–Zn oxides, and not in this film. At 34 sites r²SCAN's search was repeated with twice the effort and another seed. Of their 50 lowest barriers, 37 stayed within 0.05 eV. The rest moved by a median of 24%, and three several-fold, mostly as the defect began in another form. At the full cutoff and with opposite finite differences, 12 hops' r²SCAN prefactors moved by 0.08 of a decade (root mean square; 20%), but the harmonic approximation itself wasn't tested. Converged again in cells eight times as large, in r²SCAN at the lower cutoff, 61 barriers moved by 0.10 eV (root mean square; 12% of their mean), and most where the defect rearranges the film widely. Nine more had saddles whose filled level lay over r²SCAN's conduction edge or within 0.3 eV of it, and at least four of those ionised. Even with their electrons kept at the defect, the nine fell by 25% on average (17% in HSE06 at those structures), and two by over 75%.", "lab_check": "Nothing that this method gives for defects in this film has been checked against measurements. Against six measured amorphous oxides with Sn or Mg, HSE06's gaps were on average 31% too narrow, and HISS's and DD-PBE0's 12 and 15% off (root mean squares). What follows is of the same method in oxides of In, Ga and Zn alone. We found no measured barrier or rate that is known to be this defect's, so these values are unchecked. Models of films' anneals and transistors' drift that were built on like calculations have missed their tests against measurements.", "cell": {"atoms": "In56 Si4 O92", "side_Å": 12.58, "film's_density_g/cm³": 6.66}, "site": "cell 6, site 94 (In4), an O that was chosen at random, apart from its cell's others", "charges": [{"charge": "+1", "start": {"vacant_O_site_in_the_perfect_film": {"its_metals_(and_how_many_O_each_has)": "In at 2.07 Å (5 O), In at 2.08 Å (5 O), In at 2.11 Å (6 O), In at 2.45 Å (6 O)", "Bader_charge_e": -1.28, "electron's_potential_energy_over_the_mean_at_O_eV": -0.15}, "hydrogen_is": "H on metal", "hydrogen": [{"nearest_O_Å": 2.465, "its_metals": "In at 1.88 Å (5 O), In at 2.00 Å (5 O), In at 2.29 Å (5 O)", "Bader_charge_e": -0.47}]}, "search": "36 relaxations at neighbouring places, 17 NEBs and 23 saddles", "ionising": "It can give electrons to the conduction band, as it becomes a hydroxyl. In r²SCAN the lowest such way found has its top 1.09 eV over the start. That is only an upper bound, and has no rate, since the band lies well over its true edge at this k-point.", "hops": [{"hop": "from H on metal to a hydroxyl", "saddles_on_the_way": 1, "H_moves_Å": [1.87], "film's_change": {"furthest_move": "O by 0.50 Å", "bonds_broken": "1 In–O"}, "saddle": {"its_unstable_mode_moves_most": "H", "hydrogen": [{"nearest_O_Å": 1.475, "its_metals": "In at 1.85 Å (4 O), In at 2.42 Å (4 O)", "Bader_charge_e": -0.13}], "atoms_within_3.5_Å_of_the_moving_H_xyz": "H 0.00 0.00 0.00; O -1.38 0.17 -0.48; In 0.88 -1.56 -0.46; In 1.83 1.52 -0.42; In -1.50 1.89 0.75; O -0.91 -2.64 0.16; In -1.00 1.00 -2.46; O 1.14 1.30 -2.35; In 1.20 0.33 2.67; O -0.61 1.51 2.58; O 0.49 2.98 0.50; In -2.65 -1.60 -0.61; O 2.84 1.03 1.33; O 3.14 -0.93 -0.70; O -1.56 2.75 -1.27", "imaginary_wavenumber_cm⁻¹": 1194}, "end": {"hydrogen_is": "a hydroxyl", "hydrogen": [{"nearest_O_Å": 0.98, "next_O_Å": 2.4, "between_those_O_Å": 2.92, "nearest_O's_metals": "In at 2.18 Å (5 O), In at 2.24 Å (6 O), In at 2.28 Å (6 O)", "Bader_charge_e": 0.49}], "trapped_electrons": {"of_the_highest_filled_level": "In with 4 O has 18% (and gains 0.75 e)"}}, "end_over_the_start_eV": {"r²SCAN": 0.17, "HSE06": -0.01, "DD-PBE0": 0.01, "HISS": 0.09, "HSE06, relaxed": 0.01}, "barrier_eV": {"r²SCAN": 0.95, "HSE06": 0.9, "DD-PBE0": 0.91, "HISS": 1.01, "HSE06, relaxed": 0.91}, "barrier's_range_across_methods": {"eV": 0.11, "percent_of_their_mean": 12}, "zero-point_change_eV": -0.04, "rates": {"100 °C": {"prefactor_THz": 54.0, "log10_of_the_rate_per_second": {"r²SCAN": 0.8, "HSE06": 1.6, "DD-PBE0": 1.5, "HISS": 0.1, "HSE06, relaxed": 1.4}, "range_in_decades": 1.5, "H's_rate_over_D's": 3.1}, "250 °C": {"prefactor_THz": 25.0, "log10_of_the_rate_per_second": {"r²SCAN": 4.2, "HSE06": 4.7, "DD-PBE0": 4.6, "HISS": 3.7, "HSE06, relaxed": 4.6}, "range_in_decades": 1.1, "H's_rate_over_D's": 2.0}, "400 °C": {"prefactor_THz": 19.0, "log10_of_the_rate_per_second": {"r²SCAN": 6.1, "HSE06": 6.6, "DD-PBE0": 6.5, "HISS": 5.7, "HSE06, relaxed": 6.4}, "range_in_decades": 0.8, "H's_rate_over_D's": 1.7}}}, {"hop": "from H on metal to a hydroxyl", "saddles_on_the_way": 1, "H_moves_Å": [3.17], "film's_change": {"furthest_move": "In by 1.04 Å", "move_over_0.5_Å": "1 In", "bonds_broken": "3 In–O", "bonds_made": "1 In–O"}, "saddle": {"its_unstable_mode_moves_most": "H", "hydrogen": [{"nearest_O_Å": 1.495, "its_metals": "In at 1.82 Å (4 O), In at 2.13 Å (4 O)", "Bader_charge_e": -0.12}], "atoms_within_3.5_Å_of_the_moving_H_xyz": "H 0.00 0.00 0.00; O 1.33 -0.43 -0.53; In -1.47 -1.03 -0.28; In -0.10 2.11 -0.28; O 0.86 1.63 1.50; In 2.43 -0.60 1.26; O -0.66 -1.62 -2.22; O -0.34 -2.82 0.43; O -0.80 1.76 -2.19; In -0.71 0.81 2.85; In 1.19 -2.64 -1.04; O 0.69 -0.78 3.03; In 2.63 0.85 -1.68; O -3.19 0.49 -0.34; O 1.81 2.65 -1.01", "imaginary_wavenumber_cm⁻¹": 1156}, "end": {"hydrogen_is": "a hydroxyl", "hydrogen": [{"nearest_O_Å": 0.977, "next_O_Å": 1.8, "between_those_O_Å": 2.73, "nearest_O's_metals": "In at 2.17 Å (5 O), In at 2.25 Å (6 O), In at 2.36 Å (5 O)", "Bader_charge_e": 0.59}], "trapped_electrons": {"of_the_highest_filled_level": "In with 4 O has 21% (and gains 0.71 e), In with 5 O has 7% (and gains 0.24 e), In with 5 O has 5% (and gains 0.18 e)", "closest_of_those_metals": "In–In at 3.12 Å, against 3.28 in the perfect film"}}, "end_over_the_start_eV": {"r²SCAN": -0.08, "HSE06": -0.19, "DD-PBE0": -0.17, "HISS": -0.04, "HSE06, relaxed": -0.21}, "barrier_eV": {"r²SCAN": 1.13, "HSE06": 1.12, "DD-PBE0": 1.13, "HISS": 1.26, "HSE06, relaxed": 1.07}, "barrier's_range_across_methods": {"eV": 0.19, "percent_of_their_mean": 17}, "zero-point_change_eV": -0.04, "rates": {"100 °C": {"prefactor_THz": 92.0, "log10_of_the_rate_per_second": {"r²SCAN": -1.3, "HSE06": -1.1, "DD-PBE0": -1.3, "HISS": -3.1, "HSE06, relaxed": -0.5}, "range_in_decades": 2.6, "H's_rate_over_D's": 2.7}, "250 °C": {"prefactor_THz": 47.0, "log10_of_the_rate_per_second": {"r²SCAN": 2.8, "HSE06": 2.9, "DD-PBE0": 2.8, "HISS": 1.5, "HSE06, relaxed": 3.3}, "range_in_decades": 1.8, "H's_rate_over_D's": 1.9}, "400 °C": {"prefactor_THz": 37.0, "log10_of_the_rate_per_second": {"r²SCAN": 5.1, "HSE06": 5.2, "DD-PBE0": 5.1, "HISS": 4.1, "HSE06, relaxed": 5.5}, "range_in_decades": 1.4, "H's_rate_over_D's": 1.6}}}, {"hop": "H moves among the metals", "saddles_on_the_way": 1, "H_moves_Å": [2.43], "film's_change": {"furthest_move": "O by 1.94 Å", "move_over_0.5_Å": "5 O and 1 In", "bonds_broken": "5 In–O", "bonds_made": "2 In–O"}, "saddle": {"its_unstable_mode_moves_most": "O", "hydrogen": [{"nearest_O_Å": 2.217, "its_metals": "In at 1.75 Å (5 O), In at 2.07 Å (4 O), In at 2.41 Å (6 O)", "Bader_charge_e": -0.4}], "moving_O's_metals": "In at 2.02 Å (4 O), In at 2.04 Å (5 O), In at 2.51 Å (6 O)", "atoms_within_3.5_Å_of_the_moving_O_xyz": "O 0.00 0.00 0.00; In -0.44 1.31 -1.47; In -1.11 -0.19 1.70; In 1.94 -1.59 0.05; O 0.42 -1.79 1.86; O 1.08 -1.47 -1.88; H -1.14 -0.37 -2.44; In -1.36 -1.91 -1.63; O 1.49 1.70 -2.19; O 2.16 1.54 1.72; O -1.88 2.63 -0.59; In 2.47 2.26 -0.20; O -0.06 0.84 3.25; O -2.90 1.00 1.52", "imaginary_wavenumber_cm⁻¹": 111}, "end": {"hydrogen_is": "H on metal", "hydrogen": [{"nearest_O_Å": 2.333, "its_metals": "In at 1.90 Å (6 O), In at 2.03 Å (4 O)", "Bader_charge_e": -0.47}]}, "end_over_the_start_eV": {"r²SCAN": 1.12, "HSE06": 0.74, "DD-PBE0": 0.74, "HISS": 0.4, "HSE06, relaxed": 0.74}, "barrier_eV": {"r²SCAN": 1.46, "HSE06": 1.24, "DD-PBE0": 1.24, "HISS": 1.08, "HSE06, relaxed": 1.24}, "barrier's_range_across_methods": {"eV": 0.38, "percent_of_their_mean": 30}, "zero-point_change_eV": 0.08, "rates": {"100 °C": {"prefactor_THz": 0.52, "log10_of_the_rate_per_second": {"r²SCAN": -8.0, "HSE06": -5.0, "DD-PBE0": -5.0, "HISS": -2.9, "HSE06, relaxed": -5.1}, "range_in_decades": 5.1, "H's_rate_over_D's": 0.8}, "250 °C": {"prefactor_THz": 0.87, "log10_of_the_rate_per_second": {"r²SCAN": -2.1, "HSE06": 0.0, "DD-PBE0": 0.0, "HISS": 1.5, "HSE06, relaxed": 0.0}, "range_in_decades": 3.6, "H's_rate_over_D's": 0.9}, "400 °C": {"prefactor_THz": 1.1, "log10_of_the_rate_per_second": {"r²SCAN": 1.1, "HSE06": 2.8, "DD-PBE0": 2.8, "HISS": 3.9, "HSE06, relaxed": 2.7}, "range_in_decades": 2.8, "H's_rate_over_D's": 0.9}}}]}], "note_on_the_runs": "A run of rough relaxations has up to four, with the time of all and the steps of the longest.", "run_times": ["rough r²SCAN relaxations of a search, in our DFT code, 9 runs (152 atoms): 429 to 1,942 s each on 4 vCPUs (AMD EPYC, Intel Xeon).", "rough r²SCAN bands, with their saddles and descents, in our DFT code, 17 runs (152 atoms): 633 to 6,959 s each on 4 vCPUs (AMD EPYC, Intel Xeon).", "r²SCAN saddle search and single point, in our DFT code, 4 runs (152 atoms): 217 to 850 s each on 8 vCPUs (AMD EPYC, Intel Xeon).", "single points in HSE06, DD-PBE0, HISS, with the search for lower states, in our DFT code, 6 runs (152 atoms): 40 to 53 s each on one H100.", "HSE06 saddle search and single point, in our DFT code, 3 runs (152 atoms): 27 to 53 s each on one H100.", "r²SCAN relaxation and single point, in our DFT code, 3 runs (152 atoms): 203 to 824 s each on 8 vCPUs (AMD EPYC, Intel Xeon).", "HSE06 relaxation and single point, in our DFT code, 3 runs (152 atoms): 23 to 30 s each on one H100.", "the whole cell's rough r²SCAN force constants, by finite differences, in our DFT code, 4 runs (152 atoms): 135 to 167 s each on one H100."]}